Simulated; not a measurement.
{"material": "amorphous Si₉₅Ti₅ oxynitride with 23% N", "family": "silicate, aluminate and oxynitride glasses", "design": {"Al": 0, "Mg": 0, "Sr": 0, "La": 0, "Y": 0, "Sc": 0, "Ta": 0, "Ti": 5, "nitrogen": 23}, "nominal_atomic_percent": {"Si": 34.01, "Ti": 1.79, "O": 49.44, "N": 14.77}, "method": "One small cell of this glass, which a learned potential quenched from the melt. r²SCAN in the DFT code relaxed the atoms without spin, in a cell whose volume the potential had set, and HSE06 was run on the result. A gap lies between a cell's highest filled and lowest empty levels at Γ, so tail and defect states count. The formation energy is from the elements' crystals and O₂ and N₂ molecules, with no correction. The quench is many orders of magnitude faster than any real melt's, and the glass has no hydrogen or pores, so a deposited film may be denser or lighter. This composition may crystallise, unmix or lose nitrogen when it is really melted.", "check_against_measurements": "None of these values has been checked against measurements.", "atoms_in_the_cell": {"N": 12, "O": 40, "Si": 28, "Ti": 1}, "shows_crystalline_order": false, "formation_energy_ev_per_atom": -2.389, "r2scan_gap_ev": 1.759, "hse06_gap_ev": 2.916, "relaxation": {"converged": true, "steps": 5, "energy_change_ev": -0.218, "largest_force_left_ev_per_angstrom": 0.049}, "structure_from_the_learned_potential": {"cubic_cell_side_angstrom": 10.327, "positions_angstrom": {"N": [[7.909, 3.723, 9.01], [0.378, 9.473, 0.551], [5.793, 8.072, 6.186], [7.961, 9.181, 4.76], [5.471, 5.178, 6.072], [8.996, 1.478, 0.532], [2.885, 9.632, 1.999], [0.492, 0.558, 2.952], [9.91, 2.609, 8.044], [5.898, 8.417, 2.738], [7.567, 6.471, 4.771], [9.891, 1.078, 5.594]], "O": [[8.111, 4.158, 6.264], [9.178, 2.755, 3.497], [4.051, 6.121, 2.278], [8.448, 9.494, 9.394], [9.822, 5.45, 7.726], [3.349, 1.486, 8.878], [1.807, 4.652, 1.782], [0.207, 7.9, 8.553], [8.531, 7.674, 2.565], [1.784, 8.89, 4.452], [7.823, 0.133, 7.031], [5.976, 9.293, 8.643], [6.801, 3.946, 4.103], [5.189, 3.233, 9.597], [1.958, 7.241, 1.009], [8.54, 7.695, 6.982], [3.333, 6.848, 5.444], [2.765, 9.343, 9.679], [3.966, 3.048, 5.195], [4.781, 7.942, 0.568], [1.678, 6.468, 3.553], [2.563, 3.773, 9.918], [1.295, 1.933, 0.888], [10.206, 3.902, 0.127], [6.012, 0.369, 0.849], [3.625, 3.902, 7.624], [6.665, 6.162, 1.324], [6.94, 1.321, 9.09], [7.316, 1.427, 4.72], [1.325, 2.848, 4.193], [8.969, 7.184, 0.068], [1.899, 2.076, 6.485], [8.038, 10.14, 2.257], [1.124, 0.274, 7.965], [6.981, 2.281, 2.18], [0.738, 7.085, 6.049], [3.719, 9.736, 7.336], [5.904, 2.753, 7.14], [2.943, 0.85, 4.253], [4.303, 7.165, 7.861]], "Si": [[4.743, 3.704, 6.468], [1.384, 3.566, 0.655], [8.282, 0.363, 5.505], [2.017, 10.122, 3.404], [8.954, 4.071, 7.631], [7.054, 5.028, 5.301], [0.146, 0.768, 1.238], [4.712, 6.69, 6.305], [8.123, 6.798, 1.333], [2.587, 2.233, 5.028], [0.048, 1.814, 4.064], [7.461, 7.801, 5.718], [4.945, 8.664, 7.573], [7.309, 10.189, 8.512], [6.485, 2.827, 8.683], [7.557, 2.624, 3.65], [9.248, 2.785, 9.709], [2.389, 6.124, 2.137], [3.664, 3.067, 9.014], [1.875, 7.334, 4.911], [9.711, 8.569, 9.779], [2.003, 8.86, 0.719], [7.527, 8.871, 3.155], [5.327, 7.038, 1.827], [7.472, 1.007, 1.3], [0.474, 1.502, 7.052], [9.995, 7.014, 7.28], [2.695, 0.065, 8.433]], "Ti": [[4.801, 9.5, 1.501]]}}, "structure_relaxed_by_dft": {"cubic_cell_side_angstrom": 10.327, "positions_angstrom": {"N": [[7.911, 3.722, 9.012], [0.389, 9.462, 0.537], [5.782, 8.048, 6.198], [7.96, 9.191, 4.79], [5.47, 5.175, 6.082], [9.011, 1.476, 0.549], [2.886, 9.606, 2.011], [0.516, 0.563, 2.951], [9.911, 2.616, 8.034], [5.913, 8.435, 2.689], [7.543, 6.494, 4.735], [9.908, 1.096, 5.594]], "O": [[8.102, 4.177, 6.255], [9.204, 2.75, 3.478], [4.049, 6.125, 2.309], [8.453, 9.507, 9.373], [9.818, 5.446, 7.725], [3.344, 1.47, 8.907], [1.804, 4.629, 1.785], [0.205, 7.901, 8.528], [8.55, 7.717, 2.533], [1.78, 8.867, 4.46], [7.811, 0.166, 7.027], [5.968, 9.287, 8.617], [6.82, 3.977, 4.07], [5.176, 3.224, 9.609], [1.962, 7.215, 1.006], [8.527, 7.677, 6.978], [3.327, 6.84, 5.44], [2.764, 9.335, 9.696], [3.997, 3.01, 5.198], [4.753, 7.924, 0.568], [1.667, 6.451, 3.55], [2.555, 3.778, 9.902], [1.296, 1.925, 0.862], [10.204, 3.896, 0.131], [6.064, 0.344, 0.88], [3.616, 3.875, 7.619], [6.659, 6.188, 1.298], [6.935, 1.326, 9.104], [7.344, 1.454, 4.724], [1.356, 2.834, 4.215], [8.947, 7.186, 0.022], [1.934, 2.052, 6.505], [8.048, 10.176, 2.339], [1.108, 0.284, 7.998], [6.995, 2.293, 2.187], [0.721, 7.069, 6.036], [3.689, 9.73, 7.345], [5.908, 2.765, 7.163], [2.941, 0.812, 4.277], [4.249, 7.173, 7.848]], "Si": [[4.743, 3.698, 6.474], [1.383, 3.555, 0.641], [8.291, 0.388, 5.509], [2.026, 10.09, 3.417], [8.944, 4.076, 7.616], [7.048, 5.051, 5.281], [0.165, 0.758, 1.244], [4.697, 6.68, 6.31], [8.054, 6.941, 1.277], [2.613, 2.202, 5.044], [0.073, 1.824, 4.062], [7.443, 7.8, 5.719], [4.916, 8.657, 7.563], [7.288, 10.202, 8.501], [6.474, 2.834, 8.702], [7.581, 2.648, 3.653], [9.247, 2.783, 9.702], [2.382, 6.102, 2.146], [3.658, 3.056, 9.015], [1.871, 7.314, 4.913], [9.721, 8.589, 9.746], [2.015, 8.837, 0.738], [7.54, 8.88, 3.193], [5.307, 7.031, 1.834], [7.5, 1.011, 1.342], [0.491, 1.509, 7.056], [9.98, 7.0, 7.258], [2.682, 0.062, 8.449]], "Ti": [[4.816, 9.499, 1.457]]}}, "run_times": ["a learned potential's quench at 7 K/ps in LAMMPS, 4 melts to a run, 4 runs (397 to 402 atoms): 3,921 to 4,341 s each on 4 vCPUs (AMD EPYC).", "a learned potential's quench of 6 small cells in LAMMPS (81 atoms): 338 s on 4 vCPUs (AMD EPYC).", "r²SCAN relaxation, 6 runs (81 atoms): 39 to 131 s each on 16 vCPUs (Intel Xeon).", "r²SCAN single point, 6 runs (81 atoms): 5 to 15 s each on 16 vCPUs (AMD EPYC, Intel Xeon).", "HSE06 single point, 6 runs (81 atoms): 22 to 41 s each on 16 vCPUs (Intel Xeon)."]}